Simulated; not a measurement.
{"material": "R3m BaTiO₃(11-20) on Fm-3m Mg₂Ge(111)", "family": "junctions of semiconductors and insulators", "design": {"substrate": "Mg2Ge", "film": "BaTiO3 R3m", "fit": 1}, "method": "One abrupt interface between two stoichiometric slabs in vacuum, at 0 K, with the film strained to the substrate. Indices are on the axes of each space group's standard setting. Each crystal was relaxed beforehand in r²SCAN+rVV10 in VASP. The learned potential PET-MAD ranked its faces and endings, and with D3 chose the arrangement, and but for magnetic metals and some other magnets set the film's thinning and inner displacements and each slab's far face, which DFT holds as they are. r²SCAN+rVV10 in our DFT code (PAW, 480 eV, dipole correction) relaxed up to 6 Å on each side of the interface, and the same atoms of each slab alone, for up to three pairs of endings. The values are those of the pair with the highest work of separation less the cost of its two cuts, which is the potential's less what the bare slabs gain in DFT. Band edges are those of the unstrained bulk crystals in HSE06, plus any spin–orbit shift from r²SCAN in VASP, lined up by the atoms' potentials in each slab's middle, and followed to the interface along any field there.", "check_against_measurements": {"summary": "The valence offsets were compared with published measurements on 103 pairs, whatever face was measured, and the conduction offsets on 40, many of them derived from measured gaps. They were 0.91 and 0.93 eV off (root mean square). Half of the valence offsets were within 0.38 eV, but 19 missed by over 1 eV, and the worst by 3.9 eV. Sorted afterwards, those with a face that is said to be made neutral by a partly filled plane, or with a warning of a field, did no better than predicting no change, and those with a gap of over 6 eV were about 1.2 eV off. The work and the dipole are unchecked. About a fifth of the library was added after this comparison: most of its magnets, ordered alloys and semimetals, every crystal of over 24 atoms, and those with Pr, Nd or a noble gas.", "properties": {"valence offset": {"bar": "missed, with a mean error in a change of 0.92 eV, against a bar of 0.35 and 1.76 for predicting no change", "least_change_taken_as_resolved": "0.95 eV"}, "conduction offset": {"bar": "missed, with a mean error in a change of 0.70 eV, against a bar of 0.35 and 1.42 for predicting no change", "least_change_taken_as_resolved": "0.95 eV"}}}, "known_limit": "Our DFT code often warns that a k-mesh, which is shifted off Γ, lacks the crystal's symmetry. For 107 bulk crystals with that warning, the HSE06 gaps were within 0.1 eV of VASP's. Its effect on the slabs is untested.", "warnings": ["Nothing tests how far the two crystals would react in time, or whether this interface could be grown. Other faces, endings or oxygen contents can give very different values."], "caution": "Some of these results are doubtful; see the notes after them.", "substrate": {"formula": "Mg2Ge", "space_group": "Fm-3m", "lattice_lengths_A": [6.343, 6.343, 6.343], "face": "(111)", "cells_in_the_ending": 1, "outer_planes_before_relaxing": "Mg, Ge at 0.9 Å, Mg at 1.8 Å", "on_the_relaxed_bare_face": "each element's outermost atom lies at a depth of 0.0 Å for Mg and 0.7 Å for Ge", "hse06_gap_eV": 0.42, "r2scan_rvv10_gap_without_spin_orbit_coupling_eV": 0.39, "spin_orbit_coupling_included": true, "bare_ionisation_energy_eV": 3.28, "bare_electron_affinity_eV": 2.86}, "film": {"formula": "BaTiO3", "space_group": "R3m", "lattice_lengths_A": [5.654, 5.654, 6.944], "face": "(11-20)", "cells_in_the_ending": 1, "outer_planes_before_relaxing": "O, BaTiO at 1.4 Å, O₂ at 2.8 Å (the cut goes through a plane of O₂, and leaves it partly filled, with O)", "on_the_relaxed_bare_face": "each element's outermost atom lies at a depth of 0.0 Å for O, 1.1 Å for Ba and 1.2 Å for Ti", "note": "The lattice lengths are the unstrained crystal's, and the bare levels the strained film's.", "hse06_gap_eV": 3.67, "r2scan_rvv10_gap_without_spin_orbit_coupling_eV": 2.6, "spin_orbit_coupling_included": true, "bare_ionisation_energy_eV": 7.18, "bare_electron_affinity_eV": 3.52}, "fit": "4 cells of BaTiO₃(11-20) on 5 of Mg₂Ge(111), with [1-10-1] along [1-21], in 87.1 Å² and 245 atoms; the film is strained by −1.0% and −2.9% in the plane and +1.7% along its normal", "values": {"valence_offset_eV": -3.58, "conduction_offset_eV": -0.34, "work_of_separation_J_per_m2": 0.99, "shortest_distance_across_A": 1.93, "interface_dipole_eV": 0.32, "alignment": "staggered (type II), with the lower conduction edge in BaTiO₃ and the higher valence edge in Mg₂Ge"}, "standard_errors": {"valence_offset_eV": 0.2, "conduction_offset_eV": 0.2, "interface_dipole_eV": 0.2}, "definitions": {"valence_offset_eV": "The film's valence edge less the substrate's.", "conduction_offset_eV": "The film's conduction edge less the substrate's.", "work_of_separation_J_per_m2": "The energy to part the interface into two relaxed slabs, with the film still strained.", "shortest_distance_across_A": "The shortest distance between an atom of the substrate and one of the film.", "interface_dipole_eV": "How far joining raises the film's levels against the substrate's, from where a common vacuum level puts them.", "standard_errors": "Rough allowances for tied endings, a field in a slab, charge in r²SCAN's bands or a semimetal's gap on the k-mesh. They aren't statistical, and leave out the method's own error."}, "search": ["the learned potential PET-MAD, with D3's dispersion, relaxed 32 placings, and has a work of separation of 1.17 J/m² for this one", "Mg₂Ge ends, before relaxing and in one cell of its face, in Mg, Ge at 0.9 Å, Mg at 1.8 Å", "BaTiO₃ ends, before relaxing and in one cell of its face, in O, BaTiO at 1.4 Å, O₂ at 2.8 Å (the cut goes through a plane of O₂, and leaves it partly filled, with O)"], "other_endings": [], "bonding": "shortest distance across 1.93 Å (O–Mg, the film's atom first); contacts within 1.17 times their covalent radii and 0.7 Å of both atoms' shortest: O–Mg 4.6 per nm² at 1.93–2.04 Å, Ba–Ge 1.1 per nm² at 3.85 Å, Ba–Mg 1.1 per nm² at 4.00 Å", "structure": {"cell_A": [[0.0, 7.768, 0.0], [-11.212, -3.884, 0.0], [0.0, 0.0, 60.48]], "symbols": "Mg Ge Mg Mg Ge Mg Mg Ge Mg Mg Ge Mg Mg Ge Mg Mg Ge Mg Mg Ge Mg Mg Ge Mg Mg Ge Mg Mg Ge Mg Mg Ge Mg Mg Ge Mg Mg Ge Mg Mg Ge Mg Mg Ge Mg Mg Ge Mg Mg Ge Mg Mg Ge Mg Mg Ge Mg Mg Ge Mg Mg Ge Mg Mg Ge Mg Mg Ge Mg Mg Ge Mg Mg Ge Mg Mg Ge Mg Mg Ge Mg Mg Ge Mg Mg Ge Mg Mg Ge Mg Mg Ge Mg Mg Ge Mg Mg Ge Mg Mg Ge Mg Mg Ge Mg O Ba Ti O O O Ba Ti O O O Ba Ti O O O Ba Ti O O O Ba Ti O O O Ba Ti O O O Ba Ti O O O Ba Ti O O O Ba Ti O O O Ba Ti O O O Ba Ti O O O Ba Ti O O O Ba Ti O O O Ba Ti O O O Ba Ti O O O Ba Ti O O O Ba Ti O O O Ba Ti O O O Ba Ti O O O Ba Ti O O O Ba Ti O O O Ba Ti O O O Ba Ti O O O Ba Ti O O O Ba Ti O O O Ba Ti O O O Ba Ti O O O Ba Ti O O", "substrate_atoms": 105, "positions_from_the_learned_potential_A": [[-8.97, 2.59, 7.6], [-8.97, -0.0, 8.3], [-6.73, 1.3, 9.3], [-8.97, -0.0, 11.1], [-6.73, 1.29, 12.04], [-8.97, 2.59, 12.94], [-6.73, 1.29, 14.77], [-8.97, 2.59, 15.69], [-8.97, 0.0, 16.6], [-8.97, 2.59, 18.43], [-8.97, 0.0, 19.35], [-6.73, 1.29, 20.26], [-8.97, 0.0, 22.1], [-6.73, 1.29, 23.01], [-8.97, 2.59, 23.93], [-6.73, 1.29, 25.76], [-8.98, 2.58, 26.64], [-9.02, 0.02, 27.66], [-8.99, 2.6, 29.47], [-9.07, 0.03, 30.45], [-6.83, 1.36, 31.31], [-4.49, 2.59, 7.6], [-4.49, -0.0, 8.3], [-2.24, 1.3, 9.3], [-4.48, -0.0, 11.1], [-2.24, 1.29, 12.04], [-4.48, 2.59, 12.94], [-2.24, 1.29, 14.77], [-4.48, 2.59, 15.69], [-4.48, 0.0, 16.6], [-4.48, 2.59, 18.43], [-4.48, 0.0, 19.35], [-2.24, 1.29, 20.26], [-4.48, 0.0, 22.1], [-2.24, 1.29, 23.01], [-4.48, 2.59, 23.93], [-2.24, 1.29, 25.76], [-4.48, 2.56, 26.62], [-4.47, -0.03, 27.65], [-4.49, 2.49, 29.4], [-4.47, 0.02, 30.5], [-2.08, 1.34, 31.31], [-6.73, -1.29, 7.6], [-6.73, 3.88, 8.3], [-4.48, 5.18, 9.3], [-6.73, 3.88, 11.1], [-4.48, 5.18, 12.04], [-6.73, -1.29, 12.94], [-4.48, 5.18, 14.77], [-6.73, -1.29, 15.69], [-6.73, 3.88, 16.6], [-6.73, -1.29, 18.43], [-6.73, 3.88, 19.35], [-4.48, 5.18, 20.26], [-6.73, 3.88, 22.1], [-4.48, 5.18, 23.01], [-6.73, -1.29, 23.93], [-4.48, 5.18, 25.76], [-6.74, -1.27, 26.65], [-6.72, 3.88, 27.56], [-6.79, -1.2, 29.39], [-6.7, 3.86, 30.18], [-4.53, 5.16, 30.76], [-0.0, 2.59, 7.6], [-0.0, -0.0, 8.3], [-8.97, -2.59, 9.3], [-11.21, 3.88, 11.1], [-8.97, -2.59, 12.04], [-0.0, 2.59, 12.94], [-8.97, -2.59, 14.77], [-11.21, -1.29, 15.69], [0.0, 0.0, 16.6], [-11.21, -1.29, 18.43], [0.0, 0.0, 19.35], [-8.97, -2.59, 20.26], [0.0, 0.0, 22.1], [-8.97, -2.59, 23.01], [-11.21, -1.29, 23.93], [-8.97, -2.59, 25.76], [-0.0, 2.59, 26.65], [-11.16, -3.86, 27.67], [-11.18, -1.28, 29.49], [-11.08, 3.92, 30.46], [-8.58, -2.5, 31.36], [-2.24, 6.47, 7.6], [-2.24, 3.88, 8.3], [-11.21, 1.3, 9.3], [-2.24, 3.88, 11.1], [-11.21, 1.29, 12.04], [-2.24, 6.47, 12.94], [-0.0, 5.18, 14.77], [-2.24, 6.47, 15.69], [-2.24, 3.88, 16.6], [-2.24, 6.47, 18.43], [-2.24, 3.88, 19.35], [-0.0, 5.18, 20.26], [-2.24, 3.88, 22.1], [0.0, 5.18, 23.01], [-2.24, 6.47, 23.93], [0.0, 5.18, 25.76], [-2.23, 6.49, 26.66], [-2.26, 3.88, 27.6], [-2.18, 6.56, 29.43], [-2.31, 3.85, 30.25], [-0.35, 5.26, 31.39], [-7.58, -2.4, 52.88], [-8.97, 3.43, 51.82], [-6.38, 5.37, 51.62], [-5.98, 3.43, 51.73], [-7.51, -2.4, 50.21], [-4.64, 5.37, 50.28], [-6.17, 3.42, 48.78], [-3.47, 5.35, 48.84], [-8.9, 3.43, 48.83], [-4.69, 5.38, 47.42], [-7.5, -2.39, 47.35], [-8.99, 3.41, 45.94], [-6.27, 5.32, 45.95], [-6.09, 3.44, 45.95], [-7.5, -2.39, 44.54], [-4.69, 5.38, 44.48], [-6.19, 3.41, 43.07], [-3.46, 5.32, 43.07], [-8.89, 3.44, 43.07], [-4.69, 5.38, 41.66], [-7.5, -2.39, 41.6], [-8.99, 3.41, 40.19], [-6.27, 5.32, 40.19], [-6.09, 3.44, 40.2], [-7.5, -2.41, 38.77], [-4.71, 5.36, 38.68], [-6.14, 3.43, 37.35], [-3.47, 5.35, 37.29], [-8.88, 3.41, 37.27], [-4.64, 5.36, 35.83], [-7.48, -2.42, 35.89], [-8.93, 3.36, 34.36], [-6.37, 5.34, 34.48], [-5.94, 3.48, 34.41], [-7.7, -2.42, 33.19], [-1.97, 1.49, 52.88], [-3.36, -0.46, 51.82], [-0.77, 1.49, 51.62], [-0.38, 7.31, 51.73], [-1.9, 1.49, 50.21], [-10.25, -2.4, 50.28], [-0.57, 7.3, 48.78], [-9.07, -2.41, 48.84], [-3.3, -0.45, 48.83], [-10.3, -2.39, 47.42], [-1.89, 1.49, 47.35], [-3.38, -0.48, 45.94], [-0.66, 1.44, 45.95], [-0.48, 7.32, 45.95], [-1.89, 1.49, 44.54], [-10.3, -2.39, 44.48], [-0.58, 7.29, 43.07], [-9.07, -2.45, 43.07], [-3.28, -0.45, 43.07], [-10.3, -2.39, 41.66], [-1.89, 1.49, 41.6], [-3.38, -0.48, 40.19], [-0.66, 1.44, 40.19], [-0.48, 7.32, 40.2], [-1.92, 1.48, 38.77], [-10.32, -2.41, 38.67], [-0.56, 7.29, 37.39], [-9.05, -2.42, 37.31], [-3.29, -0.46, 37.26], [-10.2, -2.39, 35.83], [-1.85, 1.49, 35.94], [-3.29, -0.52, 34.27], [-0.67, 1.46, 34.6], [-0.35, 7.34, 34.58], [-1.92, 1.45, 33.25], [-7.58, 1.49, 52.88], [-8.97, -0.46, 51.82], [-6.38, 1.49, 51.62], [-5.98, -0.46, 51.73], [-7.51, 1.49, 50.21], [-4.64, 1.49, 50.28], [-6.17, -0.46, 48.78], [-3.47, 1.47, 48.84], [-8.9, -0.45, 48.83], [-4.69, 1.49, 47.42], [-7.5, 1.49, 47.35], [-8.99, -0.48, 45.94], [-6.27, 1.44, 45.95], [-6.09, -0.45, 45.95], [-7.5, 1.49, 44.54], [-4.69, 1.49, 44.48], [-6.19, -0.48, 43.07], [-3.46, 1.44, 43.07], [-8.89, -0.45, 43.07], [-4.69, 1.49, 41.66], [-7.5, 1.49, 41.6], [-8.99, -0.48, 40.19], [-6.27, 1.44, 40.19], [-6.09, -0.45, 40.2], [-7.52, 1.48, 38.76], [-4.72, 1.47, 38.64], [-6.15, -0.49, 37.35], [-3.42, 1.47, 37.31], [-8.88, -0.46, 37.29], [-4.57, 1.48, 35.73], [-7.45, 1.48, 35.88], [-8.91, -0.4, 34.31], [-6.21, 1.46, 34.59], [-5.98, -0.51, 34.42], [-7.31, 1.51, 33.17], [-1.97, 5.37, 52.88], [-3.36, 3.43, 51.82], [-0.77, 5.37, 51.62], [-0.38, 3.43, 51.73], [-1.9, 5.37, 50.21], [-10.25, 1.49, 50.28], [-0.57, 3.42, 48.78], [-9.07, 1.47, 48.84], [-3.3, 3.43, 48.83], [-10.3, 1.49, 47.42], [-1.89, 5.38, 47.35], [-3.38, 3.41, 45.94], [-0.66, 5.32, 45.95], [-0.48, 3.44, 45.95], [-1.89, 5.38, 44.54], [-10.3, 1.49, 44.48], [-0.58, 3.41, 43.07], [-9.07, 1.44, 43.07], [-3.28, 3.44, 43.07], [-10.3, 1.49, 41.66], [-1.89, 5.38, 41.6], [-3.38, 3.41, 40.19], [-0.66, 5.32, 40.19], [-0.48, 3.44, 40.2], [-1.89, 5.36, 38.77], [-10.3, 1.48, 38.68], [-0.54, 3.41, 37.38], [-9.01, 1.46, 37.37], [-3.29, 3.42, 37.27], [-10.21, 1.47, 35.84], [-1.93, 5.34, 35.85], [-3.26, 3.47, 34.26], [-0.59, 5.36, 34.65], [-0.35, 3.39, 34.49], [-1.39, 5.42, 33.07]], "relaxed_positions_A": [[-8.97, 2.59, 7.6], [-8.97, -0.0, 8.3], [-6.73, 1.3, 9.3], [-8.97, -0.0, 11.1], [-6.73, 1.29, 12.04], [-8.97, 2.59, 12.94], [-6.73, 1.29, 14.77], [-8.97, 2.59, 15.69], [-8.97, 0.0, 16.6], [-8.97, 2.59, 18.43], [-8.97, 0.0, 19.35], [-6.73, 1.29, 20.26], [-8.97, 0.0, 22.1], [-6.73, 1.29, 23.01], [-8.97, 2.59, 23.93], [-6.73, 1.29, 25.76], [-8.97, 2.59, 26.67], [-9.02, 0.02, 27.66], [-8.98, 2.6, 29.49], [-9.07, 0.04, 30.48], [-6.82, 1.35, 31.31], [-4.49, 2.59, 7.6], [-4.49, -0.0, 8.3], [-2.24, 1.3, 9.3], [-4.48, -0.0, 11.1], [-2.24, 1.29, 12.04], [-4.48, 2.59, 12.94], [-2.24, 1.29, 14.77], [-4.48, 2.59, 15.69], [-4.48, 0.0, 16.6], [-4.48, 2.59, 18.43], [-4.48, 0.0, 19.35], [-2.24, 1.29, 20.26], [-4.48, 0.0, 22.1], [-2.24, 1.29, 23.01], [-4.48, 2.59, 23.93], [-2.24, 1.29, 25.76], [-4.49, 2.57, 26.64], [-4.48, -0.02, 27.64], [-4.47, 2.5, 29.4], [-4.46, 0.02, 30.52], [-2.09, 1.35, 31.31], [-6.73, -1.29, 7.6], [-6.73, 3.88, 8.3], [-4.48, 5.18, 9.3], [-6.73, 3.88, 11.1], [-4.48, 5.18, 12.04], [-6.73, -1.29, 12.94], [-4.48, 5.18, 14.77], [-6.73, -1.29, 15.69], [-6.73, 3.88, 16.6], [-6.73, -1.29, 18.43], [-6.73, 3.88, 19.35], [-4.48, 5.18, 20.26], [-6.73, 3.88, 22.1], [-4.48, 5.18, 23.01], [-6.73, -1.29, 23.93], [-4.48, 5.18, 25.76], [-6.74, -1.27, 26.67], [-6.72, 3.89, 27.57], [-6.77, -1.22, 29.41], [-6.67, 3.85, 30.23], [-4.51, 5.17, 30.83], [-0.0, 2.59, 7.6], [-0.0, -0.0, 8.3], [-8.97, -2.59, 9.3], [-11.21, 3.88, 11.1], [-8.97, -2.59, 12.04], [0.0, 2.59, 12.94], [-8.97, -2.59, 14.77], [-11.21, -1.29, 15.69], [0.0, 0.0, 16.6], [-11.21, -1.29, 18.43], [0.0, 0.0, 19.35], [-8.97, -2.59, 20.26], [0.0, 0.0, 22.1], [-8.97, -2.59, 23.01], [-11.21, -1.29, 23.93], [-8.97, -2.59, 25.76], [-0.0, 2.59, 26.67], [-11.16, -3.85, 27.67], [-11.17, -1.29, 29.49], [-11.07, 3.93, 30.49], [-8.59, -2.5, 31.37], [-2.24, 6.47, 7.6], [-2.24, 3.88, 8.3], [-11.21, 1.3, 9.3], [-2.24, 3.88, 11.1], [-11.21, 1.29, 12.04], [-2.24, 6.47, 12.94], [0.0, 5.18, 14.77], [-2.24, 6.47, 15.69], [-2.24, 3.88, 16.6], [-2.24, 6.47, 18.43], [-2.24, 3.88, 19.35], [0.0, 5.18, 20.26], [-2.24, 3.88, 22.1], [0.0, 5.18, 23.01], [-2.24, 6.47, 23.93], [0.0, 5.18, 25.76], [-2.22, 6.49, 26.69], [-2.26, 3.88, 27.59], [-2.17, 6.54, 29.44], [-2.3, 3.85, 30.26], [-0.33, 5.25, 31.39], [-7.57, -2.41, 52.87], [-8.96, 3.42, 51.81], [-6.37, 5.36, 51.6], [-5.97, 3.42, 51.71], [-7.5, -2.41, 50.19], [-4.63, 5.36, 50.27], [-6.16, 3.41, 48.77], [-3.46, 5.34, 48.83], [-8.89, 3.43, 48.82], [-4.68, 5.37, 47.4], [-7.49, -2.4, 47.34], [-8.98, 3.4, 45.93], [-6.26, 5.31, 45.93], [-6.08, 3.43, 45.93], [-7.49, -2.4, 44.53], [-4.69, 5.37, 44.47], [-6.18, 3.4, 43.06], [-3.45, 5.31, 43.06], [-8.88, 3.43, 43.06], [-4.68, 5.37, 41.65], [-7.49, -2.4, 41.59], [-8.98, 3.4, 40.18], [-6.26, 5.31, 40.18], [-6.08, 3.43, 40.18], [-7.51, -2.42, 38.77], [-4.71, 5.36, 38.68], [-6.14, 3.42, 37.33], [-3.46, 5.34, 37.28], [-8.89, 3.4, 37.28], [-4.65, 5.35, 35.84], [-7.49, -2.43, 35.9], [-8.94, 3.35, 34.36], [-6.38, 5.34, 34.48], [-5.96, 3.45, 34.44], [-7.72, -2.43, 33.21], [-1.96, 1.48, 52.87], [-3.35, -0.47, 51.81], [-0.76, 1.48, 51.6], [-0.37, 7.3, 51.71], [-1.89, 1.48, 50.19], [-10.24, -2.41, 50.27], [-0.56, 7.29, 48.77], [-9.06, -2.42, 48.83], [-3.29, -0.46, 48.82], [-10.29, -2.4, 47.4], [-1.88, 1.48, 47.34], [-3.37, -0.49, 45.93], [-0.65, 1.43, 45.93], [-0.47, 7.31, 45.93], [-1.88, 1.48, 44.53], [-10.29, -2.4, 44.47], [-0.57, 7.28, 43.06], [-9.06, -2.46, 43.06], [-3.28, -0.46, 43.06], [-10.29, -2.4, 41.65], [-1.88, 1.48, 41.59], [-3.37, -0.49, 40.18], [-0.65, 1.43, 40.18], [-0.47, 7.31, 40.18], [-1.92, 1.47, 38.77], [-10.32, -2.41, 38.68], [-0.55, 7.29, 37.37], [-9.04, -2.42, 37.29], [-3.29, -0.47, 37.28], [-10.2, -2.4, 35.82], [-1.85, 1.48, 35.95], [-3.31, -0.54, 34.25], [-0.69, 1.45, 34.59], [-0.37, 7.33, 34.59], [-1.95, 1.44, 33.25], [-7.57, 1.48, 52.87], [-8.96, -0.47, 51.81], [-6.37, 1.48, 51.6], [-5.97, -0.46, 51.71], [-7.5, 1.48, 50.19], [-4.63, 1.48, 50.27], [-6.16, -0.47, 48.77], [-3.46, 1.46, 48.83], [-8.89, -0.46, 48.82], [-4.68, 1.48, 47.4], [-7.49, 1.48, 47.34], [-8.98, -0.49, 45.93], [-6.26, 1.43, 45.93], [-6.08, -0.46, 45.93], [-7.49, 1.48, 44.53], [-4.69, 1.48, 44.47], [-6.18, -0.49, 43.06], [-3.45, 1.43, 43.06], [-8.88, -0.46, 43.06], [-4.68, 1.48, 41.65], [-7.49, 1.48, 41.59], [-8.98, -0.49, 40.18], [-6.26, 1.43, 40.18], [-6.08, -0.46, 40.18], [-7.52, 1.47, 38.76], [-4.72, 1.47, 38.65], [-6.14, -0.5, 37.33], [-3.41, 1.46, 37.3], [-8.88, -0.47, 37.3], [-4.57, 1.46, 35.73], [-7.46, 1.47, 35.89], [-8.92, -0.41, 34.3], [-6.22, 1.47, 34.59], [-6.0, -0.52, 34.44], [-7.31, 1.49, 33.17], [-1.96, 5.36, 52.87], [-3.35, 3.42, 51.81], [-0.76, 5.36, 51.6], [-0.37, 3.42, 51.71], [-1.89, 5.36, 50.19], [-10.24, 1.48, 50.27], [-0.56, 3.41, 48.77], [-9.06, 1.46, 48.83], [-3.29, 3.43, 48.82], [-10.29, 1.48, 47.4], [-1.88, 5.37, 47.34], [-3.37, 3.4, 45.93], [-0.65, 5.31, 45.93], [-0.47, 3.43, 45.93], [-1.88, 5.37, 44.53], [-10.29, 1.48, 44.47], [-0.57, 3.4, 43.06], [-9.06, 1.43, 43.06], [-3.28, 3.43, 43.06], [-10.29, 1.48, 41.65], [-1.88, 5.37, 41.59], [-3.37, 3.4, 40.18], [-0.65, 5.31, 40.18], [-0.47, 3.43, 40.18], [-1.89, 5.35, 38.77], [-10.31, 1.47, 38.69], [-0.54, 3.4, 37.36], [-9.0, 1.46, 37.36], [-3.3, 3.41, 37.28], [-10.22, 1.45, 35.84], [-1.94, 5.33, 35.85], [-3.28, 3.46, 34.23], [-0.6, 5.34, 34.65], [-0.37, 3.37, 34.51], [-1.38, 5.4, 33.06]], "largest_force_eV_per_A": 0.034}, "notes_on_the_results": {"warnings": ["The slab of BaTiO₃ carries a field, by which its levels are put 0.23 eV lower at the interface than in its middle. The values are less sure for that.", "In the slab of BaTiO₃, the elements' potentials have shifted from the bulk's by amounts that differ by 0.27 eV, and their mean places its edges.", "BaTiO₃'s bare levels, and so the dipole, are those of its partly filled plane, and may be far from a real surface's. So may the line-up, where the crystals hardly bond.", "In r²SCAN's narrower gaps the two crystals' bands overlap, so charge that passes between them may make the offsets too small."]}, "run_times": ["structure search with the learned potential PET-MAD and D3 (245 atoms): 375 s on 16 vCPUs (Intel Xeon).", "r²SCAN+rVV10 potentials and edges of a bulk crystal in our DFT code, 2 runs (3 to 5 atoms): 4 to 8 s each on 16 vCPUs (AMD EPYC, Intel Xeon).", "HSE06 band edges of a bulk crystal in our DFT code, 2 runs (3 to 5 atoms): 6 to 9 s each on 16 vCPUs (AMD EPYC).", "r²SCAN+rVV10 relaxation of a slab in our DFT code, 3 runs (105 to 245 atoms): 94 to 1,131 s each on 16 vCPUs (Intel Xeon).", "r²SCAN+rVV10 single point of a slab in our DFT code, 3 runs (105 to 245 atoms): 184 to 864 s each on 16 vCPUs (Intel Xeon)."]}